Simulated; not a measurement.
{"formula": "BaZnAl3", "space_group": "I4mm", "property": "Bader charges", "method": {"name": "r²SCAN, with Bader's analysis of the density", "program": "our DFT code", "known_error": "In our tests on over 100 crystals, our DFT code's and VASP's mean charges of an element differed by 0.01 e in the median, and by about 0.3 e at most, in perchlorates, where our DFT code's match a calculation with all the electrons."}, "notes": ["Sites are numbered by element in the order of the structure's list, and are given only where an element's atoms differ by 0.05 e or more.", "A Bader charge is not an oxidation state: in a salt it's usually smaller, and in an alloy it also counts how the atoms share the space.", "Our own script averages the atoms' charges, and gives any maximum of the density on a bond between two like atoms of a non-metal or metalloid to those atoms.", "Electrons between the atoms, as in an electride, count as an atom's unless the density has a maximum there."], "values": {"mean_charges_e": {"Ba": 1.14, "Zn": -1.09, "Al": -0.02}, "charges_of_unlike_sites_e": {"Al1": -0.33, "Al2": 0.14}, "mean_basin_volumes_Å3": {"Ba": 26.2, "Zn": 24.6, "Al": 20.9}}, "structure": {"cell": {"a": 4.443, "c": 11.504}, "sites": [["Ba", "2a", 0, 0, 0], ["Zn", "2a", 0, 0, 0.3819], ["Al", "2a", 0, 0, 0.6157], ["Al", "4b", 0, 0.5, 0.2535]], "relaxed_in": "r²SCAN", "starting_structure": "a guess, made by putting other elements into another crystal's structure, and relaxing or resizing it with learned potentials"}, "ground_state": {"method": "r²SCAN", "program": "our DFT code", "energy_above_hull_meV_per_atom": 0, "magnetic_order": "none"}, "run_times": {"this_property": ["Our DFT code, r²SCAN single point with Bader charges (5 atoms, 864 k-points): 20 s on 4 vCPUs (AMD EPYC)."]}}